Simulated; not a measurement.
{"series": "Competing phases: perovskite SrTiO₃ with 1 M for Sr and 1 Sc for Ti in 8 formula units, with its cations in a quasi-random order, stress-free", "what_changes": "M", "about": "These values are gathered from the members' own records, and the series may have further members that aren't given here. A pair of members is compared in the methods that have both. The methods disagree on it if two put it in opposite orders, each by more than any stated margin, and it's otherwise too close to tell if one is within that margin. Signs are counted likewise. A percentage is null where the mean size is within the margin. Agreement between methods doesn't show that they're right.", "quantities": [{"quantity": "its energy over the compounds into which it could split, in meV per formula unit", "methods_and_checks": ["DFT in VASP at 0 K, in small ordered cells, from structures that the learned potential PET-MAD proposed. Each functional has its own relaxations, but for HSE06, which is on the r²SCAN+rVV10 structures. For such cells it has no check against measurements. A doped cell is one arrangement in one shape of cell, either of which can decide the sign of a change."], "members": [{"member": "Bi", "note": "The perovskite BiScO₃ cell ends in another form in the LDA than in r²SCAN+rVV10 and PBEsol, so their values are for different structures, in which some distances differ by about 0.6 Å or more, even at one volume.", "r²SCAN+rVV10": 57.3, "PBEsol": 50.5, "LDA": 58.8, "HSE06": 54.7}, {"member": "La", "r²SCAN+rVV10": 25.8, "PBEsol": 23.4, "LDA": 26.1, "HSE06": 25.5}], "agreement": {"margin": 1.5, "all methods": {"on_each_member's_sign": {"agree": 2, "disagree": 0}, "on_each_pair's_order": {"agree": 1, "disagree": 0}}, "PBEsol against r²SCAN+rVV10": {"on_each_member's_sign": {"agree": 2, "disagree": 0}, "on_each_pair's_order": {"agree": 1, "disagree": 0}, "mean_difference": -4.6, "mean_absolute_difference_as_percent_of_the_mean_size": 11.1, "mean_absolute_difference_in_changes_between_members_as_percent_of_their_mean_size": 14.0}, "LDA against r²SCAN+rVV10": {"on_each_member's_sign": {"agree": 2, "disagree": 0}, "on_each_pair's_order": {"agree": 1, "disagree": 0}, "mean_difference": 0.9, "mean_absolute_difference_as_percent_of_the_mean_size": 2.2, "mean_absolute_difference_in_changes_between_members_as_percent_of_their_mean_size": 3.8}, "HSE06 against r²SCAN+rVV10": {"on_each_member's_sign": {"agree": 2, "disagree": 0}, "on_each_pair's_order": {"agree": 1, "disagree": 0}, "mean_difference": -1.45, "mean_absolute_difference_as_percent_of_the_mean_size": 3.5, "mean_absolute_difference_in_changes_between_members_as_percent_of_their_mean_size": 7.3}}}]}